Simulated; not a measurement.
{"reaction": "GeCl4 + Si2H6 → GeCl3SiH3 + SiH3Cl", "what": "Silylation in the gas: Cl on Ge changes places with SiH3 on the Si of Si2H6.", "about": "One reaction of two uncharged molecules in the gas. The first is a precursor for atomic layer or chemical vapour deposition, a fragment of one or the product of its earlier exchanges, and the other a co-reactant, etchant, by-product or radical that it may meet. Such reactions run where doses overlap, and are only analogues of those on a surface. The reaction was listed by rule, so the same pair may react faster in another way, and its molecules may never have been made. Each is taken as a monomer, though some, such as BH3 and many of Al's, dimerise. Formulas show which atoms are joined, and no multiple bonds.", "method": {"program": "PySCF 2.15.1, in Gaussian basis sets with density fitting. Elements beyond Kr have scalar-relativistic core potentials, and lighter ones no relativity.", "search": "The learned potential OrbMol-v2 searched each molecule's shapes, conformers and spins. It sought the path from random guesses with the bonds half made, and by drawing the free molecules together, and followed each saddle down on both sides. Isomers of one complex are taken to interconvert freely.", "structures": "The lowest few forms of each molecule and the lowest path's saddles were relaxed in ωB97X-D3(BJ), in def2-TZVP with def2-SVP on C and H. So were that path's intermediates, and the reactants' complex and the deepest one where the potential binds them by over 34 kJ/mol, in one whole spin. That functional also gave the harmonic vibrations (by finite differences), the dipoles, the Mayer bond orders and the Hirshfeld charges, whose free atoms are spherical, spin-restricted Hartree–Fock ones.", "energies": "Single points on those structures in def2-TZVPD, with no counterpoise correction. ωB97M-V is the main method, and each molecule has the spin that is lowest in it. Open shells are unrestricted, and so is a singlet saddle, pair's complex or molecule with a partly filled d shell, where ωB97X-D3(BJ) finds that lower. Those states were tested for stability only in that functional, from which the others start. The d⁰ molecules of Cr, Ru and Os were tested too, unless a doubt says otherwise, but are taken as open shells only where all four functionals prefer that by 8 kJ/mol or more, since exact exchange favours it. Other singlet molecules are restricted and untested. r²SCAN has no exact exchange, and usually puts barriers too low. Spin–orbit coupling is left out, but for the levels of free O, OH and halogen atoms, which are from separate first-order PBE0 runs in our DFT code.", "CCSD(T)": "On restricted Hartree–Fock orbitals with a frozen core, in def2-TZVPP, plus MP2's change on going to def2-QZVPP. It isn't extrapolated to a complete basis. Transition metals' outer s and p shells, and the d shells of Ga to Br and In to I, are correlated in these valence bases with no counterpoise correction, which overbinds their saddles and complexes (by up to 26 kJ/mol, or 39%, in a few tests in MP2).", "thermal_terms": "Ideal gases at 1 bar, of rigid rotors with unscaled harmonic vibrations, each in one conformer. The entropy of modes under about 100 cm⁻¹ is damped by Grimme's formula. All the methods share these terms.", "rates": "Transition-state theory from the free reactants over each saddle, with Eckart's tunnelling. That is in series with their meeting, as hard spheres 5 Å across, and with the products' parting, by detailed balance with such a meeting (or for a single product, with its falling apart at kT/h). They're forward rates, in the limit of high pressure, with any complex in a steady state. An error of 10 kJ/mol changes one eightfold at 300 °C. The shared entropies' error can be tenfold too, and isn't in the spread."}, "known_errors": ["Against measurements on small molecules, ωB97M-V missed three of our five marks. Its reaction enthalpies are off by 7 kJ/mol on average (8%) in 27 cases with no transition metal, which passed, and by 20 (24%) in 14 with one, which missed. Its 16 rates of abstraction are off threefold on average, which passed. Its 12 other rates are off twentyfold, and their changes between like cases by 106%, which missed. The worst are its only two of transition metals: Ti(NMe2)4 with NH3 is ten million times too slow, for no known reason, and Fe(CO)4 with H2, which changes spin, 20,000 times too fast. Its 20 activation energies are off by 7 kJ/mol (42%), which missed. In that order CCSD(T), which lacks that Ti case, is off by 6%, 16%, elevenfold, eightfold and 21%. Four more cases have no calculated rate. Nearly all the rates are of silanes and germanes, and none is of Mo, W, Ru, Rh or Ir, nor of an exchange between centres, a silylation, an addition to an oxo or a transfer of O.", "In 47 random cases with a rate, most of them small, a separate search from other random starts gave one over ten times higher in 1 (2%), by 300,000 times, and over ten times lower in 2.", "DFT refines only the potential's lowest saddle for a stage, unless that fails. "], "molecules": {"GeCl4": {"spin": "singlet", "reacting_bonds": ["Ge–Cl 2.11 Å, order 1.12"], "charges_e": ["Ge +0.42"], "dipole_D": 0.0, "symmetry_number": 12}, "Si2H6": {"spin": "singlet", "reacting_bonds": ["Si–Si 2.33 Å, order 0.95"], "charges_e": ["Si +0.20"], "dipole_D": 0.0, "symmetry_number": 6}, "GeCl3SiH3": {"spin": "singlet", "reacting_bonds": ["Ge–Si 2.36 Å, order 0.87"], "charges_e": ["Ge +0.32"], "dipole_D": 2.91, "symmetry_number": 3}, "SiH3Cl": {"spin": "singlet", "reacting_bonds": ["Si–Cl 2.05 Å, order 1.13"], "charges_e": ["Si +0.34"], "dipole_D": 1.34, "symmetry_number": 3}}, "reaction_enthalpy_at_298_K_kJ_mol": {"ωB97M-V": -56.6, "PW6B95-D3(BJ)": -54.5, "PBE0-D3(BJ)": -51.1, "r²SCAN-D4": -51.7, "CCSD(T)": -53.7, "range": "5.5 kJ/mol, 10% of their mean size", "signs": "agree"}, "of_which_zero_point_kJ_mol": 2.5, "reaction_entropy_at_298_K_J_mol_K": 17.2, "ωB97M-V_reaction_free_energy_at_1_bar_kJ_mol": {"100 °C": -62.6, "200 °C": -63.6, "300 °C": -64.4, "400 °C": -65.1}, "paths": [{"whole_spin": "singlet", "tries": 192, "path": "The lowest found. A lower one may exist.", "stages": [{"saddle_between": "the reactants' complex and the products' complex, by descents in DFT", "imaginary_mode_cm-1": "273i", "enthalpy_over_the_free_reactants_at_298_K_kJ_mol": {"ωB97M-V": 219.0, "PW6B95-D3(BJ)": 200.3, "PBE0-D3(BJ)": 201.0, "r²SCAN-D4": 205.5, "CCSD(T)": 236.1, "range": "35.8 kJ/mol, 17% of their mean size", "signs": "agree"}, "of_which_zero_point_kJ_mol": 7.1, "entropy_at_298_K_J_mol_K": -158.2, "parting": ["Ge–Cl 2.39 Å, order 0.58", "Si–Si 2.51 Å, order 0.56"], "forming": ["Ge–Si 2.61 Å, order 0.48", "Si–Cl 2.51 Å, order 0.47"], "other_bonds_between_the_two": ["Ge–Si 2.81 Å, order 0.29"], "charge_on_the_first_reactants_atoms_e": -0.18, "structure_Å": "Cl 0.00 0.00 0.00; Ge 0.55 1.80 1.00; Cl 0.42 1.12 3.10; Cl 2.67 2.04 0.91; Cl 0.22 3.15 -0.94; Si -1.75 2.81 1.71; H -2.44 3.88 0.93; H -2.16 1.52 1.11; H -2.00 2.92 3.15; Si -0.03 4.54 1.13; H -0.55 5.57 0.21; H -0.59 4.91 2.48; H 1.42 4.46 1.32"}]}], "rates": {"°C": [100, 200, 300, 400], "log10_rate_constant_cm3_per_molecule_and_s": {"ωB97M-V": [-45.3, -38.7, -34.4, -31.3], "PW6B95-D3(BJ)": [-42.7, -36.7, -32.7, -29.8], "PBE0-D3(BJ)": [-42.8, -36.7, -32.7, -29.9], "r²SCAN-D4": [-43.5, -37.2, -33.1, -30.2], "CCSD(T)": [-47.7, -40.6, -35.9, -32.6], "range": [5.0, 3.9, 3.2, 2.8]}, "ωB97M-V_log10_chance_per_collision": [-35.9, -29.3, -25.0, -21.9], "ωB97M-V_limited_at_300_°C_by": "a saddle", "ωB97M-V_tunnelling_factor_at_the_highest_saddle": [1.0, 1.0, 1.0, 1.0]}, "run_times": ["search over shapes, conformers and spins, with the learned potential OrbMol-v2, 4 runs (5 to 8 atoms): 12 to 16 s each on 4 vCPUs (AMD EPYC, Intel Xeon).", "ωB97X-D3(BJ) relaxations and vibrations, and single points in four functionals, in PySCF, 2 runs (5 to 8 atoms): 176 to 248 s each on 8 vCPUs (AMD EPYC).", "ωB97X-D3(BJ) relaxations and vibrations, and single points in four functionals, in PySCF, 2 runs (5 to 8 atoms): 37 to 60 s each on 4 vCPUs (AMD EPYC).", "search for a reaction's path, with the learned potential OrbMol-v2, 2 runs (13 atoms): 267 to 459 s each on 16 vCPUs (AMD EPYC).", "ωB97X-D3(BJ) saddle search and vibrations, and single points in four functionals, in PySCF (13 atoms): 2,679 s on 8 vCPUs (AMD EPYC).", "CCSD(T) in a triple-zeta basis, and MP2 in that and a quadruple-zeta one, in PySCF (13 atoms): 2,245 s on 32 vCPUs (AMD EPYC).", "CCSD(T) in a triple-zeta basis, and MP2 in that and a quadruple-zeta one, in PySCF, 2 runs (5 to 8 atoms): 247 to 358 s each on 8 vCPUs (AMD EPYC).", "CCSD(T) in a triple-zeta basis, and MP2 in that and a quadruple-zeta one, in PySCF, 2 runs (5 to 8 atoms): 24 to 59 s each on 4 vCPUs (AMD EPYC)."]}